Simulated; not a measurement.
{"step": "Ir(acac)* + H* → Ir* + Hacac*", "abbreviations": {"Hacac": "acetylacetone (enol), C5H8O2", "acac": "acetylacetonate, C5H7O2"}, "face": "IrSi(011)", "method": "r²SCAN+rVV10 single points in two plane-wave PAW programs, our DFT code and VASP 6.6.1 (at 600 eV, mostly on its GW or hard potentials, with real-space projectors and from a rough start in RPBE), on a saddle and the minima on its two sides, as rev-vdW-DF2 made them from a learned potential's path. They share the slab of 96 atoms, the k-mesh and the smearing. Both values are without spin, so that they can be compared. rev-vdW-DF2 found no moment at the saddle, though r²SCAN may have a lower, magnetic state. The minima needn't be the lowest states of the reactants and products, and a star marks what is adsorbed. This tests the programs, and says nothing of the functional's own error.", "bonded": {"before": "Ir to 4 Ir and 2 Si; O to 1 Si; H to 1 Ir", "top": "Ir to 4 Ir and 2 Si; O to 1 Si; H to 1 Ir", "after": "Ir to 4 Ir and 2 Si; O to 1 Si"}, "top_above_the_minimum_before_it_eV": {"our DFT code": 1.023, "VASP": 1.02, "difference": "0.003 eV, 0.3% of their mean size"}, "top_above_the_minimum_after_it_eV": {"our DFT code": 0.254, "VASP": 0.256, "difference": "0.002 eV, 0.8% of their mean size"}, "run_times": ["r²SCAN+rVV10 single point on a slab in our DFT code, with a search for lower electronic states, 3 runs (112 atoms): 229 to 884 s each on 16 vCPUs (AMD EPYC, Intel Xeon)."]}